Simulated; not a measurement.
{"series": "Ordered monolayers: R = undecyl; bare anatase TiO₂(101); 2.58 molecules per nm²", "what_changes": "the head", "about": "These values are gathered from the members' own records, and the series may have further members that aren't given here. A pair of members is compared in the methods that have both. The methods disagree on it if two put it in opposite orders, each by more than any stated margin, and it's otherwise too close to tell if one is within that margin. Signs are counted likewise. A percentage is null where the mean size is within the margin. Agreement between methods doesn't show that they're right.", "quantities": [{"quantity": "the energy of the equation, per molecule, in eV", "methods_and_checks": ["Plane-wave PAW DFT in VASP 6.6.1, at 0 K with no vibrations. rev-vdW-DF2 relaxed the structures, and r²SCAN+rVV10, optB88-vdW and BEEF-vdW are single points on those. These calculations missed our marks against measured monolayers, as their changes of work function are off by 69 to 87%, mostly too negative, and their energies are unchecked. A second, harder search of 55 random layers found a packing over 0.1 eV lower for 3 of them, by up to 0.3 eV (16%). It moved their changes of work function, which depend strongly on the packing, by about 0.14 eV (12%) on average, and by up to 1.6 eV."], "members": [{"member": "R–COOH → RCOO* + H*", "rev-vdW-DF2": -2.04, "r²SCAN+rVV10": -2.27, "optB88-vdW": -2.54, "BEEF-vdW": -1.53}, {"member": "R–PO(OH)₂ → RPO₃H* + H*", "rev-vdW-DF2": -3.03, "r²SCAN+rVV10": -3.33, "optB88-vdW": -3.56, "BEEF-vdW": -2.37}, {"member": "R–SH → RS* + H*", "note": "Protons moved as it relaxed. In each cell the molecules have given none to the face, where by the equation they give 1. The values are of the relaxed structure.", "rev-vdW-DF2": -1.67, "r²SCAN+rVV10": -1.74, "optB88-vdW": -2.11, "BEEF-vdW": -1.34}], "agreement": {"margin": 0.1, "all methods": {"on_each_member's_sign": {"agree": 3, "disagree": 0}, "on_each_pair's_order": {"agree": 3, "disagree": 0}}, "r²SCAN+rVV10 against rev-vdW-DF2": {"on_each_member's_sign": {"agree": 3, "disagree": 0}, "on_each_pair's_order": {"agree": 3, "disagree": 0}, "mean_difference": -0.2, "mean_absolute_difference_as_percent_of_the_mean_size": 8.9, "mean_absolute_difference_in_changes_between_members_as_percent_of_their_mean_size": 16.9}, "optB88-vdW against rev-vdW-DF2": {"on_each_member's_sign": {"agree": 3, "disagree": 0}, "on_each_pair's_order": {"agree": 3, "disagree": 0}, "mean_difference": -0.49, "mean_absolute_difference_as_percent_of_the_mean_size": 21.8, "mean_absolute_difference_in_changes_between_members_as_percent_of_their_mean_size": 6.6}, "BEEF-vdW against rev-vdW-DF2": {"on_each_member's_sign": {"agree": 3, "disagree": 0}, "on_each_pair's_order": {"agree": 3, "disagree": 0}, "mean_difference": 0.5, "mean_absolute_difference_as_percent_of_the_mean_size": 22.3, "mean_absolute_difference_in_changes_between_members_as_percent_of_their_mean_size": 24.3}}}, {"quantity": "the change of work function, in eV", "methods_and_checks": ["Plane-wave PAW DFT in VASP 6.6.1, at 0 K with no vibrations. rev-vdW-DF2 relaxed the structures, and r²SCAN+rVV10, optB88-vdW and BEEF-vdW are single points on those. These calculations missed our marks against measured monolayers, as their changes of work function are off by 69 to 87%, mostly too negative, and their energies are unchecked. A second, harder search of 55 random layers found a packing over 0.1 eV lower for 3 of them, by up to 0.3 eV (16%). It moved their changes of work function, which depend strongly on the packing, by about 0.14 eV (12%) on average, and by up to 1.6 eV."], "members": [{"member": "R–COOH → RCOO* + H*", "rev-vdW-DF2": -1.42, "r²SCAN+rVV10": -1.43, "optB88-vdW": -1.42, "BEEF-vdW": -1.35}, {"member": "R–PO(OH)₂ → RPO₃H* + H*", "rev-vdW-DF2": -1.3, "r²SCAN+rVV10": -1.29, "optB88-vdW": -1.3, "BEEF-vdW": -1.25}, {"member": "R–SH → RS* + H*", "note": "Protons moved as it relaxed. In each cell the molecules have given none to the face, where by the equation they give 1. The values are of the relaxed structure.", "rev-vdW-DF2": -1.32, "r²SCAN+rVV10": -1.34, "optB88-vdW": -1.32, "BEEF-vdW": -1.31}], "agreement": {"margin": 0.3, "all methods": {"on_each_member's_sign": {"agree": 3, "disagree": 0}, "on_each_pair's_order": {"agree": 0, "disagree": 0, "too_close_to_tell": 3}}, "r²SCAN+rVV10 against rev-vdW-DF2": {"on_each_member's_sign": {"agree": 3, "disagree": 0}, "on_each_pair's_order": {"agree": 0, "disagree": 0, "too_close_to_tell": 3}, "mean_difference": -0.00667, "mean_absolute_difference_as_percent_of_the_mean_size": 1.0, "mean_absolute_difference_in_changes_between_members_as_percent_of_their_mean_size": null}, "optB88-vdW against rev-vdW-DF2": {"on_each_member's_sign": {"agree": 3, "disagree": 0}, "on_each_pair's_order": {"agree": 0, "disagree": 0, "too_close_to_tell": 3}, "mean_difference": 0.0, "mean_absolute_difference_as_percent_of_the_mean_size": 0.0, "mean_absolute_difference_in_changes_between_members_as_percent_of_their_mean_size": null}, "BEEF-vdW against rev-vdW-DF2": {"on_each_member's_sign": {"agree": 3, "disagree": 0}, "on_each_pair's_order": {"agree": 0, "disagree": 0, "too_close_to_tell": 3}, "mean_difference": 0.0433, "mean_absolute_difference_as_percent_of_the_mean_size": 3.2, "mean_absolute_difference_in_changes_between_members_as_percent_of_their_mean_size": null}}}]}